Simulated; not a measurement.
{"material": "P6₃/mmc Li₃As(10-11) on P-4m2 AlInAs₂(100) [zincblende (110)]", "family": "junctions of semiconductors and insulators", "design": {"substrate": "AlInAs2", "film": "Li3As", "fit": 1}, "method": "One abrupt interface between two stoichiometric slabs in vacuum, at 0 K, with the film strained to the substrate. Indices are on the axes of each space group's standard setting. Each crystal was relaxed beforehand in r²SCAN+rVV10 in VASP. The learned potential PET-MAD ranked its faces and endings, and with D3 chose the arrangement, and but for magnetic metals and some other magnets set the film's thinning and inner displacements and each slab's far face, which DFT holds as they are. r²SCAN+rVV10 in our DFT code (PAW, 480 eV, dipole correction) relaxed up to 6 Å on each side of the interface, and the same atoms of each slab alone, for up to three pairs of endings. The values are those of the pair with the highest work of separation less the cost of its two cuts, which is the potential's less what the bare slabs gain in DFT. Band edges are those of the unstrained bulk crystals in HSE06, plus any spin–orbit shift from r²SCAN in VASP, lined up by the atoms' potentials in each slab's middle, and followed to the interface along any field there.", "check_against_measurements": {"summary": "The valence offsets were compared with published measurements on 103 pairs, whatever face was measured, and the conduction offsets on 40, many of them derived from measured gaps. They were 0.91 and 0.93 eV off (root mean square). Half of the valence offsets were within 0.38 eV, but 19 missed by over 1 eV, and the worst by 3.9 eV. Sorted afterwards, those with a face that is said to be made neutral by a partly filled plane, or with a warning of a field, did no better than predicting no change, and those with a gap of over 6 eV were about 1.2 eV off. The work and the dipole are unchecked. About a fifth of the library was added after this comparison: most of its magnets, ordered alloys and semimetals, every crystal of over 24 atoms, and those with Pr, Nd or a noble gas.", "properties": {"valence offset": {"bar": "missed, with a mean error in a change of 0.92 eV, against a bar of 0.35 and 1.76 for predicting no change", "least_change_taken_as_resolved": "0.95 eV"}, "conduction offset": {"bar": "missed, with a mean error in a change of 0.70 eV, against a bar of 0.35 and 1.42 for predicting no change", "least_change_taken_as_resolved": "0.95 eV"}}}, "warnings": ["Under this face, AlInAs₂'s ordered cell has planes with unlike shares of In and Al, where a random alloy's are alike. So its bare levels and the values belong to this ordering and ending, and needn't be the alloy's.", "AlInAs₂ is a small ordered cell, which stands for a crystal whose mixed atoms are usually disordered. Its gap and band edges may differ from a random one's by a few tenths of an eV.", "Nothing tests how far the two crystals would react in time, or whether this interface could be grown. Other faces, endings or oxygen contents can give very different values."], "caution": "Some of these results are doubtful; see the notes after them.", "substrate": {"formula": "AlInAs2", "space_group": "P-4m2", "lattice_lengths_A": [4.14, 4.14, 5.898], "face": "(100)", "cells_in_the_ending": 1, "outer_planes_before_relaxing": "InAs, AlAs at 2.1 Å", "on_the_relaxed_bare_face": "each element's outermost atom lies at a depth of 0.0 Å for As, 0.7 Å for In and 2.2 Å for Al", "hse06_gap_eV": 1.4, "r2scan_rvv10_gap_without_spin_orbit_coupling_eV": 1.22, "spin_orbit_coupling_included": true, "bare_ionisation_energy_eV": 5.33, "bare_electron_affinity_eV": 3.94}, "film": {"formula": "Li3As", "space_group": "P6_3/mmc", "lattice_lengths_A": [4.345, 4.345, 7.748], "face": "(10-11)", "cells_in_the_ending": 1, "outer_planes_before_relaxing": "Li, Li₂ at 0.6 Å, As at 1.1 Å, As at 1.7 Å", "on_the_relaxed_bare_face": "each element's outermost atom lies at a depth of 0.0 Å for Li and 0.8 Å for As", "note": "The lattice lengths are the unstrained crystal's, and the bare levels the strained film's.", "hse06_gap_eV": 1.08, "r2scan_rvv10_gap_without_spin_orbit_coupling_eV": 0.99, "spin_orbit_coupling_included": true, "bare_ionisation_energy_eV": 3.09, "bare_electron_affinity_eV": 2.01}, "fit": "2 cells of Li₃As(10-11) on 3 of AlInAs₂(100), with [1-210] along [010], in 73.3 Å² and 184 atoms; the film is strained by +2.7% and −4.7% in the plane and +0.7% along its normal", "values": {"valence_offset_eV": 0.03, "conduction_offset_eV": -0.28, "work_of_separation_J_per_m2": 0.93, "shortest_distance_across_A": 2.44, "interface_dipole_eV": -2.21, "alignment": "between types I and II, as the two valence edges are nearly level"}, "standard_errors": {"work_of_separation_J_per_m2": 0.01, "interface_dipole_eV": 0.06, "shortest_distance_across_A": 0.03}, "definitions": {"valence_offset_eV": "The film's valence edge less the substrate's.", "conduction_offset_eV": "The film's conduction edge less the substrate's.", "work_of_separation_J_per_m2": "The energy to part the interface into two relaxed slabs, with the film still strained.", "shortest_distance_across_A": "The shortest distance between an atom of the substrate and one of the film.", "interface_dipole_eV": "How far joining raises the film's levels against the substrate's, from where a common vacuum level puts them.", "standard_errors": "Rough allowances for tied endings, a field in a slab, charge in r²SCAN's bands or a semimetal's gap on the k-mesh. They aren't statistical, and leave out the method's own error."}, "search": ["the learned potential PET-MAD, with D3's dispersion, relaxed 96 placings of 6 pairs of endings, and has a work of separation of 1.08 J/m² for this one", "AlInAs₂ ends, before relaxing and in one cell of its face, in InAs, AlAs at 2.1 Å", "Li₃As ends, before relaxing and in one cell of its face, in Li, Li₂ at 0.6 Å, As at 1.1 Å, As at 1.7 Å", "AlInAs₂'s indices are on its ordered cell's axes, and its (100) is the (110) face of its parent zincblende"], "other_endings": ["in the same DFT with AlInAs₂ ending in AlAs, InAs at 2.1 Å, which ranks 0.02 J/m² behind: valence offset +0.03 eV, conduction offset −0.29 eV, dipole −2.33 eV and work of separation 0.91 J/m², with a bare ionisation energy of 5.45 eV for AlInAs₂ and Li–As nearest across (its joined cell's furthest atom, of Li, moved 1.52 Å; less sure, for a rearranged joined cell)", "in the same DFT with AlInAs₂ ending in AlAs, InAs at 2.1 Å and Li₃As ending in Li, As at 1.1 Å, Li at 1.7 Å, Li at 2.3 Å (the cut goes through a plane of Li₂, and leaves it partly filled, with Li), which ranks 0.10 J/m² behind: valence offset +0.43 eV, conduction offset +0.11 eV, dipole −1.62 eV and work of separation 0.82 J/m², with a bare ionisation energy of 5.45 eV for AlInAs₂, a bare ionisation energy of 3.40 eV for Li₃As and As–Al nearest across (its joined cell's furthest atom, of Li, moved 1.41 Å; less sure, for a rearranged joined cell)", "another pair of endings ties with the first, in this ranking or in the potential's alone, so its values could have come first"], "bonding": "shortest distance across 2.44 Å (Li–As, the film's atom first); contacts within 1.17 times their covalent radii and 0.7 Å of both atoms' shortest: Li–As 5.5 per nm² at 2.44–2.67 Å, As–As 1.4 per nm² at 2.52 Å, Li–In 12.3 per nm² at 2.74–3.15 Å, As–In 2.7 per nm² at 2.75–2.76 Å", "structure": {"cell_A": [[4.14, 0.0, 0.0], [0.0, 17.695, 0.0], [0.0, 0.0, 60.48]], "symbols": "Al As In As Al As In As Al As In As Al As In As Al As In As Al As In As Al As In As Al As In As Al As In As Al As In As Al As In As Al As In As Al As In As Al As In As Al As In As Al As In As Al As In As Al As In As Li Li Li As As Li Li Li Li Li Li As As Li Li Li Li Li Li As As Li Li Li Li Li Li As As Li Li Li Li Li Li As As Li Li Li Li Li Li As As Li Li Li Li Li Li As As Li Li Li Li Li Li As As Li Li Li Li Li Li As As Li Li Li Li Li Li As As Li Li Li Li Li Li As As Li Li Li Li Li Li As As Li Li Li Li Li Li As As Li Li Li Li Li Li As As Li Li Li", "substrate_atoms": 72, "positions_from_the_learned_potential_A": [[2.07, 2.56, 7.41], [4.14, 1.47, 6.66], [0.0, 0.03, 8.89], [2.07, 4.32, 9.07], [2.07, 2.93, 11.12], [4.14, 1.58, 11.06], [0.0, 0.0, 13.16], [2.07, 4.3, 13.16], [2.07, 2.95, 15.23], [0.0, 1.6, 15.23], [0.0, 0.0, 17.3], [2.07, 4.3, 17.3], [2.07, 2.95, 19.37], [0.0, 1.6, 19.37], [0.0, 0.0, 21.44], [2.07, 4.3, 21.44], [2.07, 2.95, 23.51], [0.0, 1.6, 23.51], [0.0, 0.04, 25.58], [2.07, 4.34, 25.57], [2.07, 2.94, 27.57], [4.14, 1.58, 27.73], [4.14, 17.44, 29.68], [2.06, 4.16, 29.66], [2.07, 8.45, 7.41], [4.14, 7.37, 6.66], [0.0, 5.93, 8.89], [2.07, 10.22, 9.07], [2.07, 8.83, 11.12], [4.14, 7.47, 11.06], [0.0, 5.9, 13.16], [2.07, 10.2, 13.16], [2.07, 8.85, 15.23], [0.0, 7.5, 15.23], [0.0, 5.9, 17.3], [2.07, 10.2, 17.3], [2.07, 8.85, 19.37], [0.0, 7.5, 19.37], [0.0, 5.9, 21.44], [2.07, 10.2, 21.44], [2.07, 8.85, 23.51], [0.0, 7.5, 23.51], [0.0, 5.96, 25.67], [2.07, 10.11, 25.64], [2.07, 8.88, 27.8], [0.0, 7.5, 27.92], [4.13, 5.78, 29.96], [2.07, 10.59, 29.62], [2.07, 14.35, 7.41], [4.14, 13.27, 6.66], [0.0, 11.83, 8.89], [2.07, 16.12, 9.07], [2.07, 14.73, 11.12], [4.14, 13.37, 11.06], [0.0, 11.8, 13.16], [2.07, 16.09, 13.16], [2.07, 14.75, 15.23], [0.0, 13.4, 15.23], [0.0, 11.8, 17.3], [2.07, 16.09, 17.3], [2.07, 14.75, 19.37], [0.0, 13.4, 19.37], [0.0, 11.8, 21.44], [2.07, 16.09, 21.44], [2.07, 14.75, 23.51], [0.0, 13.4, 23.51], [0.01, 11.71, 25.53], [2.07, 16.2, 25.45], [2.07, 14.78, 27.41], [4.14, 13.47, 27.4], [4.14, 12.35, 29.75], [2.06, 15.81, 29.58], [4.13, 14.01, 53.81], [4.14, 8.81, 53.58], [2.06, 11.29, 53.82], [2.07, 7.5, 52.96], [4.13, 11.61, 52.58], [2.06, 15.64, 51.94], [2.07, 9.7, 51.72], [4.14, 14.01, 51.23], [2.07, 12.27, 51.06], [2.06, 7.46, 50.23], [4.14, 10.57, 50.18], [2.07, 14.53, 49.69], [2.07, 9.8, 49.07], [4.14, 13.94, 48.58], [4.13, 8.05, 48.55], [2.07, 12.19, 48.0], [4.14, 10.4, 47.43], [2.07, 14.55, 46.87], [2.06, 8.65, 46.84], [4.14, 12.83, 46.34], [4.14, 8.07, 45.68], [2.07, 12.25, 45.18], [4.13, 15.2, 45.14], [4.14, 10.5, 44.59], [2.07, 8.72, 44.03], [4.14, 12.86, 43.47], [2.06, 15.81, 43.44], [2.07, 11.14, 42.93], [4.14, 15.23, 42.27], [4.14, 10.56, 41.77], [2.06, 13.52, 41.74], [2.07, 8.81, 41.18], [2.07, 15.87, 40.62], [2.07, 11.17, 40.06], [4.13, 14.12, 40.03], [4.14, 9.45, 39.53], [2.07, 13.54, 38.86], [2.07, 8.87, 38.36], [4.13, 11.83, 38.33], [2.07, 15.97, 37.77], [4.14, 14.19, 37.21], [4.14, 9.48, 36.65], [2.06, 12.43, 36.62], [2.07, 7.73, 36.1], [4.13, 11.7, 35.46], [2.06, 15.87, 35.19], [2.07, 10.05, 35.01], [4.14, 14.04, 34.4], [2.06, 12.42, 34.05], [2.07, 7.64, 32.78], [4.13, 11.01, 32.96], [2.07, 14.71, 33.1], [2.06, 10.03, 32.04], [4.13, 14.74, 31.4], [4.13, 8.96, 30.97], [2.06, 12.81, 31.45], [2.06, 5.17, 53.81], [2.07, 17.65, 53.58], [4.13, 2.44, 53.82], [4.14, 16.35, 52.96], [2.06, 2.76, 52.58], [4.13, 6.8, 51.94], [4.14, 0.85, 51.72], [2.07, 5.16, 51.23], [4.14, 3.42, 51.06], [4.13, 16.3, 50.23], [2.07, 1.72, 50.18], [4.14, 5.68, 49.69], [4.14, 0.95, 49.07], [2.07, 5.09, 48.58], [2.06, 16.89, 48.55], [4.14, 3.34, 48.0], [2.07, 1.56, 47.43], [4.14, 5.7, 46.87], [4.13, 17.5, 46.84], [2.07, 3.98, 46.34], [2.07, 16.92, 45.68], [4.14, 3.4, 45.18], [2.06, 6.36, 45.14], [2.07, 1.65, 44.59], [4.14, 17.56, 44.03], [2.07, 4.01, 43.47], [4.13, 6.96, 43.44], [4.14, 2.3, 42.93], [2.07, 6.38, 42.27], [2.07, 1.72, 41.77], [4.13, 4.67, 41.74], [4.14, 17.66, 41.18], [4.14, 7.03, 40.62], [4.14, 2.32, 40.06], [2.06, 5.27, 40.03], [2.07, 0.61, 39.53], [4.14, 4.69, 38.86], [4.14, 0.03, 38.36], [2.06, 2.98, 38.33], [4.14, 7.12, 37.77], [2.07, 5.34, 37.21], [2.07, 0.64, 36.65], [4.13, 3.59, 36.62], [4.14, 16.63, 36.21], [2.07, 3.02, 35.3], [4.14, 7.53, 34.77], [4.14, 1.21, 34.89], [2.07, 5.58, 34.53], [4.14, 3.65, 33.82], [4.13, 16.39, 33.58], [2.06, 1.81, 32.96], [4.13, 6.09, 32.67], [4.14, 0.83, 32.17], [2.06, 4.83, 32.0], [2.06, 16.99, 31.88], [4.14, 2.65, 30.41]], "relaxed_positions_A": [[2.07, 2.56, 7.41], [4.14, 1.47, 6.66], [0.0, 0.03, 8.89], [2.07, 4.32, 9.07], [2.07, 2.93, 11.12], [4.14, 1.58, 11.06], [0.0, 0.0, 13.16], [2.07, 4.3, 13.16], [2.07, 2.95, 15.23], [0.0, 1.6, 15.23], [0.0, 0.0, 17.3], [2.07, 4.3, 17.3], [2.07, 2.95, 19.37], [0.0, 1.6, 19.37], [0.0, 0.0, 21.44], [2.07, 4.3, 21.44], [2.07, 2.95, 23.51], [0.0, 1.6, 23.51], [-0.0, 0.03, 25.58], [2.07, 4.35, 25.55], [2.07, 2.94, 27.55], [4.14, 1.59, 27.71], [4.14, 17.45, 29.68], [2.07, 4.14, 29.65], [2.07, 8.45, 7.41], [4.14, 7.37, 6.66], [0.0, 5.93, 8.89], [2.07, 10.22, 9.07], [2.07, 8.83, 11.12], [4.14, 7.47, 11.06], [0.0, 5.9, 13.16], [2.07, 10.2, 13.16], [2.07, 8.85, 15.23], [0.0, 7.5, 15.23], [0.0, 5.9, 17.3], [2.07, 10.2, 17.3], [2.07, 8.85, 19.37], [0.0, 7.5, 19.37], [0.0, 5.9, 21.44], [2.07, 10.2, 21.44], [2.07, 8.85, 23.51], [0.0, 7.5, 23.51], [-0.0, 5.96, 25.67], [2.07, 10.12, 25.63], [2.07, 8.88, 27.8], [-0.0, 7.5, 27.9], [4.14, 5.76, 29.93], [2.07, 10.6, 29.6], [2.07, 14.35, 7.41], [4.14, 13.27, 6.66], [0.0, 11.83, 8.89], [2.07, 16.12, 9.07], [2.07, 14.73, 11.12], [4.14, 13.37, 11.06], [0.0, 11.8, 13.16], [2.07, 16.09, 13.16], [2.07, 14.75, 15.23], [0.0, 13.4, 15.23], [0.0, 11.8, 17.3], [2.07, 16.09, 17.3], [2.07, 14.75, 19.37], [0.0, 13.4, 19.37], [0.0, 11.8, 21.44], [2.07, 16.09, 21.44], [2.07, 14.75, 23.51], [0.0, 13.4, 23.51], [-0.0, 11.73, 25.54], [2.07, 16.18, 25.47], [2.07, 14.78, 27.44], [4.14, 13.46, 27.43], [4.14, 12.35, 29.8], [2.07, 15.83, 29.61], [4.13, 13.99, 53.91], [4.14, 8.79, 53.67], [2.06, 11.27, 53.91], [2.07, 7.48, 53.06], [4.13, 11.59, 52.67], [2.06, 15.62, 52.03], [2.07, 9.68, 51.82], [4.14, 13.99, 51.32], [2.07, 12.25, 51.15], [2.06, 7.43, 50.33], [4.14, 10.55, 50.27], [2.07, 14.5, 49.79], [2.07, 9.78, 49.16], [4.14, 13.92, 48.68], [4.13, 8.02, 48.65], [2.07, 12.17, 48.09], [4.14, 10.38, 47.53], [2.07, 14.53, 46.97], [2.07, 8.63, 46.94], [4.14, 12.81, 46.44], [4.14, 8.05, 45.77], [2.07, 12.23, 45.27], [4.13, 15.18, 45.24], [4.14, 10.48, 44.68], [2.07, 8.69, 44.12], [4.14, 12.84, 43.56], [2.07, 15.79, 43.53], [2.07, 11.12, 43.03], [4.14, 15.21, 42.36], [4.14, 10.54, 41.86], [2.06, 13.49, 41.83], [2.07, 8.79, 41.27], [2.07, 15.85, 40.71], [2.07, 11.15, 40.15], [4.14, 14.1, 40.12], [4.14, 9.43, 39.62], [2.07, 13.52, 38.96], [2.07, 8.85, 38.45], [4.13, 11.81, 38.42], [2.07, 15.95, 37.86], [4.14, 14.16, 37.3], [4.14, 9.46, 36.74], [2.07, 12.41, 36.71], [2.07, 7.71, 36.19], [4.14, 11.68, 35.53], [2.07, 15.88, 35.24], [2.07, 10.03, 35.03], [4.14, 14.06, 34.45], [2.07, 12.47, 34.16], [2.07, 7.59, 32.68], [4.14, 11.06, 32.94], [2.07, 14.73, 33.15], [2.07, 10.02, 32.05], [4.14, 14.68, 31.48], [4.14, 9.04, 30.94], [2.07, 12.79, 31.53], [2.06, 5.14, 53.91], [2.07, 17.63, 53.67], [4.13, 2.42, 53.91], [4.14, 16.33, 53.06], [2.06, 2.74, 52.67], [4.13, 6.78, 52.03], [4.14, 0.83, 51.82], [2.07, 5.14, 51.32], [4.14, 3.4, 51.15], [4.13, 16.28, 50.33], [2.07, 1.7, 50.27], [4.14, 5.66, 49.79], [4.14, 0.93, 49.16], [2.07, 5.07, 48.68], [2.06, 16.87, 48.65], [4.14, 3.32, 48.09], [2.07, 1.54, 47.53], [4.14, 5.68, 46.97], [4.14, 17.48, 46.94], [2.07, 3.96, 46.44], [2.07, 16.9, 45.77], [4.14, 3.38, 45.27], [2.06, 6.34, 45.24], [2.07, 1.63, 44.68], [4.14, 17.54, 44.12], [2.07, 3.99, 43.56], [4.14, 6.94, 43.53], [4.14, 2.27, 43.03], [2.07, 6.36, 42.36], [2.07, 1.69, 41.86], [4.13, 4.65, 41.83], [4.14, 17.64, 41.27], [4.14, 7.01, 40.71], [4.14, 2.3, 40.15], [2.07, 5.25, 40.12], [2.07, 0.59, 39.62], [4.14, 4.67, 38.96], [4.14, 0.01, 38.45], [2.06, 2.96, 38.42], [4.14, 7.1, 37.86], [2.07, 5.32, 37.3], [2.07, 0.61, 36.74], [4.14, 3.57, 36.71], [4.14, 16.62, 36.3], [2.07, 3.02, 35.39], [4.14, 7.55, 34.79], [4.14, 1.2, 34.94], [2.07, 5.58, 34.56], [4.14, 3.63, 33.87], [4.14, 16.41, 33.62], [2.07, 1.81, 33.04], [4.14, 6.05, 32.67], [4.14, 0.87, 32.2], [2.07, 4.79, 32.0], [2.07, 17.0, 31.92], [4.14, 2.65, 30.42]], "largest_force_eV_per_A": 0.016}, "notes_on_the_results": {"warnings": ["The joined cell has rearranged, moving an atom of Li in Li₃As by 1.2 Å, and another search could end elsewhere."]}, "run_times": ["structure search with the learned potential PET-MAD and D3 (184 atoms): 866 s on 16 vCPUs (AMD EPYC).", "r²SCAN+rVV10 potentials and edges of a bulk crystal in our DFT code, 2 runs (4 to 8 atoms): 4 s each on 16 vCPUs (AMD EPYC).", "HSE06 band edges of a bulk crystal in our DFT code, 2 runs (4 to 8 atoms): 6 to 7 s each on 16 vCPUs (AMD EPYC).", "r²SCAN+rVV10 relaxation of a slab in our DFT code, 7 runs (72 to 184 atoms): 100 to 1,717 s each on 16 vCPUs (Intel Xeon).", "r²SCAN+rVV10 single point of a slab in our DFT code, 7 runs (72 to 184 atoms): 91 to 761 s each on 16 vCPUs (AMD EPYC, Intel Xeon)."]}